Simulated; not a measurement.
{"film": "TiSi", "about": "The clean faces of a conductor for atomic layer deposition.", "method": "Plane-wave PAW DFT, with no Hubbard U or spin–orbit coupling. rev-vdW-DF2 made the structures, and the other functionals are single points on those. Each energy had a search for lower electronic states, and is extrapolated to no smearing. optB88-vdW is close kin to rev-vdW-DF2, so their agreement shows little, and RPBE has no dispersion, which leaves layered and molecular crystals strained or unbound. Each slab is at least 12 Å thick, with the same ending on both sides and its middle held, and was shaken and relaxed in the face's smallest cell, so no larger reconstruction was searched. optB88-vdW and RPBE have spin on a slab only where rev-vdW-DF2 found a moment. Only up to nine faces with the smallest cells were tried, and none whose two sides can't be alike. Surface energies are at the middle of the range of chemical potentials, whose limits are where the film lies beside its neighbours among the solids that were calculated, by each functional's static energies. The indices are those of a cell with sides of 6.520, 3.632 and 4.994 Å.", "lab_check": "These surface energies and work functions haven't been checked against measurements.", "crystal_in_rev-vdW-DF2": {"space_group": "Pnma (62)", "cell_of_the_indices": {"a_Å": 6.52, "b_Å": 3.632, "c_Å": 4.994, "alpha": 90.0, "beta": 90.0, "gamma": 90.0}}, "Si-poor_and_rich_neighbours": {"rev-vdW-DF2": ["Ti5Si4", "TiSi2"], "r²SCAN+rVV10": ["Ti5Si4", "TiSi2"], "optB88-vdW": ["Ti5Si4", "Si"], "RPBE": ["Ti5Si4", "TiSi2"]}, "faces": [{"face": "(210), ending 4", "outer_planes_as_cut_with_their_depths_in_Å": "Si2 0.0; Ti2 0.1; Ti2 0.6; Si2 0.8", "cell_in_Å²": 48.7, "surface_energy_in_J/m²": {"rev-vdW-DF2": 1.76, "r²SCAN+rVV10": 1.83, "optB88-vdW": 1.63, "RPBE": 1.35}, "work_function_in_eV": {"rev-vdW-DF2": 4.59, "r²SCAN+rVV10": 4.5, "optB88-vdW": 4.6, "RPBE": 4.28}, "largest_move_in_rev-vdW-DF2_in_Å": 0.25}, {"face": "(101), ending 1", "outer_planes_as_cut_with_their_depths_in_Å": "TiSi 0.0; Si 0.4; Si 1.2; Si 1.5", "cell_in_Å²": 29.8, "surface_energy_in_J/m²": {"rev-vdW-DF2": 1.95, "r²SCAN+rVV10": 2.07, "optB88-vdW": 1.81, "RPBE": 1.57}, "rev-vdW-DF2_at_the_Si-poor_and_rich_limits": [2.07, 1.84], "work_function_in_eV": {"rev-vdW-DF2": 4.51, "r²SCAN+rVV10": 4.42, "optB88-vdW": 4.52, "RPBE": 4.21}, "largest_move_in_rev-vdW-DF2_in_Å": 0.2, "magnetic_in": ["r²SCAN+rVV10"]}, {"face": "(111), ending 7", "outer_planes_as_cut_with_their_depths_in_Å": "Si 0.0; Si 0.3; Ti 1.0; Si 1.1", "cell_in_Å²": 44.2, "surface_energy_in_J/m²": {"rev-vdW-DF2": 2.01, "r²SCAN+rVV10": 2.12, "optB88-vdW": 1.86, "RPBE": 1.63}, "rev-vdW-DF2_at_the_Si-poor_and_rich_limits": [2.09, 1.93], "work_function_in_eV": {"rev-vdW-DF2": 4.8, "r²SCAN+rVV10": 4.75, "optB88-vdW": 4.82, "RPBE": 4.55}, "largest_move_in_rev-vdW-DF2_in_Å": 0.23}, {"face": "(110), ending 4", "outer_planes_as_cut_with_their_depths_in_Å": "Ti 0.0; Si 0.4; Si 0.7; Ti 1.1", "cell_in_Å²": 37.3, "surface_energy_in_J/m²": {"rev-vdW-DF2": 2.05, "r²SCAN+rVV10": 2.14, "optB88-vdW": 1.91, "RPBE": 1.63}, "work_function_in_eV": {"rev-vdW-DF2": 4.25, "r²SCAN+rVV10": 4.13, "optB88-vdW": 4.26, "RPBE": 3.94}, "largest_move_in_rev-vdW-DF2_in_Å": 0.31}, {"face": "(110), ending 2", "outer_planes_as_cut_with_their_depths_in_Å": "Si 0.0; Ti 0.4; Ti 0.9; Si 1.3", "cell_in_Å²": 37.3, "surface_energy_in_J/m²": {"rev-vdW-DF2": 2.08, "r²SCAN+rVV10": 2.17, "optB88-vdW": 1.94, "RPBE": 1.65}, "work_function_in_eV": {"rev-vdW-DF2": 4.49, "r²SCAN+rVV10": 4.39, "optB88-vdW": 4.5, "RPBE": 4.19}, "largest_move_in_rev-vdW-DF2_in_Å": 0.26}, {"face": "(111), ending 8", "outer_planes_as_cut_with_their_depths_in_Å": "Si 0.0; Ti 0.6; Si 0.8; Ti 1.0", "cell_in_Å²": 44.2, "surface_energy_in_J/m²": {"rev-vdW-DF2": 2.1, "r²SCAN+rVV10": 2.19, "optB88-vdW": 1.98, "RPBE": 1.69}, "work_function_in_eV": {"rev-vdW-DF2": 4.59, "r²SCAN+rVV10": 4.5, "optB88-vdW": 4.6, "RPBE": 4.29}, "largest_move_in_rev-vdW-DF2_in_Å": 0.28, "magnetic_in": ["r²SCAN+rVV10"]}, {"face": "(001), ending 2", "outer_planes_as_cut_with_their_depths_in_Å": "Ti 0.0; Si 0.1; Si 1.1; Ti 1.2", "cell_in_Å²": 23.7, "surface_energy_in_J/m²": {"rev-vdW-DF2": 2.11, "r²SCAN+rVV10": 2.23, "optB88-vdW": 1.97, "RPBE": 1.72}, "work_function_in_eV": {"rev-vdW-DF2": 4.21, "r²SCAN+rVV10": 4.08, "optB88-vdW": 4.21, "RPBE": 3.88}, "largest_move_in_rev-vdW-DF2_in_Å": 0.29}, {"face": "(110), ending 1", "outer_planes_as_cut_with_their_depths_in_Å": "Si 0.0; Si 0.3; Ti 0.7; Ti 1.2", "cell_in_Å²": 37.3, "surface_energy_in_J/m²": {"rev-vdW-DF2": 2.12, "r²SCAN+rVV10": 2.25, "optB88-vdW": 1.96, "RPBE": 1.73}, "rev-vdW-DF2_at_the_Si-poor_and_rich_limits": [2.21, 2.02], "work_function_in_eV": {"rev-vdW-DF2": 5.12, "r²SCAN+rVV10": 5.1, "optB88-vdW": 5.14, "RPBE": 4.87}, "largest_move_in_rev-vdW-DF2_in_Å": 0.23}, {"face": "(010)", "outer_planes_as_cut_with_their_depths_in_Å": "Ti2Si2 0.0; Ti2Si2 1.8; Ti2Si2 3.6; Ti2Si2 5.4", "cell_in_Å²": 32.6, "surface_energy_in_J/m²": {"rev-vdW-DF2": 2.14, "r²SCAN+rVV10": 2.24, "optB88-vdW": 2.01, "RPBE": 1.74}, "work_function_in_eV": {"rev-vdW-DF2": 4.19, "r²SCAN+rVV10": 4.04, "optB88-vdW": 4.2, "RPBE": 3.85}, "largest_move_in_rev-vdW-DF2_in_Å": 0.22}, {"face": "(100), ending 3", "outer_planes_as_cut_with_their_depths_in_Å": "Si 0.0; Si 0.6; Ti 1.4; Ti 2.4", "cell_in_Å²": 18.1, "surface_energy_in_J/m²": {"rev-vdW-DF2": 2.22, "r²SCAN+rVV10": 2.4, "optB88-vdW": 2.04, "RPBE": 1.88}, "rev-vdW-DF2_at_the_Si-poor_and_rich_limits": [2.41, 2.02], "work_function_in_eV": {"rev-vdW-DF2": 5.07, "r²SCAN+rVV10": 5.03, "optB88-vdW": 5.09, "RPBE": 4.85}, "largest_move_in_rev-vdW-DF2_in_Å": 0.2}, {"face": "(210), ending 3", "outer_planes_as_cut_with_their_depths_in_Å": "Si2 0.0; Si2 1.6; Ti2 1.8; Ti2 2.3", "cell_in_Å²": 48.7, "surface_energy_in_J/m²": {"rev-vdW-DF2": 2.23, "r²SCAN+rVV10": 2.38, "optB88-vdW": 2.06, "RPBE": 1.86}, "rev-vdW-DF2_at_the_Si-poor_and_rich_limits": [2.37, 2.08], "work_function_in_eV": {"rev-vdW-DF2": 5.13, "r²SCAN+rVV10": 5.16, "optB88-vdW": 5.16, "RPBE": 4.92}, "largest_move_in_rev-vdW-DF2_in_Å": 0.7}, {"face": "(011), ending 3", "outer_planes_as_cut_with_their_depths_in_Å": "Si2 0.0; Si2 0.6; Ti2 1.4; Ti2 2.1", "cell_in_Å²": 40.3, "surface_energy_in_J/m²": {"rev-vdW-DF2": 2.24, "r²SCAN+rVV10": 2.43, "optB88-vdW": 2.07, "RPBE": 1.93}, "rev-vdW-DF2_at_the_Si-poor_and_rich_limits": [2.42, 2.07], "work_function_in_eV": {"rev-vdW-DF2": 5.13, "r²SCAN+rVV10": 5.14, "optB88-vdW": 5.16, "RPBE": 4.91}, "largest_move_in_rev-vdW-DF2_in_Å": 0.11}, {"face": "(101), ending 2", "outer_planes_as_cut_with_their_depths_in_Å": "Si 0.0; Si 0.8; TiSi 1.2; Ti 2.2", "cell_in_Å²": 29.8, "surface_energy_in_J/m²": {"rev-vdW-DF2": 2.27, "r²SCAN+rVV10": 2.46, "optB88-vdW": 2.09, "RPBE": 1.91}, "rev-vdW-DF2_at_the_Si-poor_and_rich_limits": [2.39, 2.15], "work_function_in_eV": {"rev-vdW-DF2": 5.12, "r²SCAN+rVV10": 5.1, "optB88-vdW": 5.14, "RPBE": 4.89}, "largest_move_in_rev-vdW-DF2_in_Å": 0.17}, {"face": "(011), ending 2", "outer_planes_as_cut_with_their_depths_in_Å": "Ti2 0.0; Si2 0.8; Si2 1.4; Ti2 2.2", "cell_in_Å²": 40.3, "surface_energy_in_J/m²": {"rev-vdW-DF2": 2.31, "r²SCAN+rVV10": 2.42, "optB88-vdW": 2.19, "RPBE": 1.91}, "work_function_in_eV": {"rev-vdW-DF2": 3.76, "r²SCAN+rVV10": 3.59, "optB88-vdW": 3.76, "RPBE": 3.4}, "largest_move_in_rev-vdW-DF2_in_Å": 0.34, "magnetic_in": ["r²SCAN+rVV10"]}, {"face": "(011), ending 4", "outer_planes_as_cut_with_their_depths_in_Å": "Si2 0.0; Ti2 0.8; Ti2 1.5; Si2 2.3", "cell_in_Å²": 40.3, "surface_energy_in_J/m²": {"rev-vdW-DF2": 2.32, "r²SCAN+rVV10": 2.4, "optB88-vdW": 2.19, "RPBE": 1.91}, "work_function_in_eV": {"rev-vdW-DF2": 4.7, "r²SCAN+rVV10": 4.64, "optB88-vdW": 4.72, "RPBE": 4.44}, "largest_move_in_rev-vdW-DF2_in_Å": 0.16, "magnetic_in": ["r²SCAN+rVV10"]}, {"face": "(201), ending 4", "outer_planes_as_cut_with_their_depths_in_Å": "Si 0.0; Si 0.3; TiSi 0.9; Ti 1.5", "cell_in_Å²": 43.3, "surface_energy_in_J/m²": {"rev-vdW-DF2": 2.37, "r²SCAN+rVV10": 2.51, "optB88-vdW": 2.23, "RPBE": 1.98}, "rev-vdW-DF2_at_the_Si-poor_and_rich_limits": [2.46, 2.29], "work_function_in_eV": {"rev-vdW-DF2": 4.69, "r²SCAN+rVV10": 4.66, "optB88-vdW": 4.71, "RPBE": 4.4}, "largest_move_in_rev-vdW-DF2_in_Å": 0.18, "magnetic_in": ["r²SCAN+rVV10"]}, {"face": "(111), ending 5", "outer_planes_as_cut_with_their_depths_in_Å": "Si 0.0; Ti 0.1; Si 0.8; Si 1.1", "cell_in_Å²": 44.2, "surface_energy_in_J/m²": {"rev-vdW-DF2": 2.41, "r²SCAN+rVV10": 2.53, "optB88-vdW": 2.25, "RPBE": 2.01}, "rev-vdW-DF2_at_the_Si-poor_and_rich_limits": [2.49, 2.33], "work_function_in_eV": {"rev-vdW-DF2": 4.44, "r²SCAN+rVV10": 4.37, "optB88-vdW": 4.46, "RPBE": 4.16}, "largest_move_in_rev-vdW-DF2_in_Å": 0.26, "largest_moment_in_rev-vdW-DF2_in_μB": 0.55, "magnetic_in": ["rev-vdW-DF2", "r²SCAN+rVV10", "optB88-vdW", "RPBE"]}, {"face": "(111), ending 6", "outer_planes_as_cut_with_their_depths_in_Å": "Ti 0.0; Si 0.6; Si 1.0; Ti 1.6", "cell_in_Å²": 44.2, "surface_energy_in_J/m²": {"rev-vdW-DF2": 2.45, "r²SCAN+rVV10": 2.54, "optB88-vdW": 2.3, "RPBE": 2.03}, "work_function_in_eV": {"rev-vdW-DF2": 3.72, "r²SCAN+rVV10": 3.54, "optB88-vdW": 3.73, "RPBE": 3.37}, "largest_move_in_rev-vdW-DF2_in_Å": 0.44, "largest_moment_in_rev-vdW-DF2_in_μB": 0.66, "magnetic_in": ["rev-vdW-DF2", "r²SCAN+rVV10", "optB88-vdW", "RPBE"]}, {"face": "(111), ending 2", "outer_planes_as_cut_with_their_depths_in_Å": "Si 0.0; Ti 0.3; Ti 0.5; Si 0.8", "cell_in_Å²": 44.2, "surface_energy_in_J/m²": {"rev-vdW-DF2": 2.46, "r²SCAN+rVV10": 2.56, "optB88-vdW": 2.33, "RPBE": 2.04}, "work_function_in_eV": {"rev-vdW-DF2": 4.27, "r²SCAN+rVV10": 4.18, "optB88-vdW": 4.28, "RPBE": 3.94}, "largest_move_in_rev-vdW-DF2_in_Å": 0.19, "largest_moment_in_rev-vdW-DF2_in_μB": 0.38, "magnetic_in": ["rev-vdW-DF2", "r²SCAN+rVV10", "optB88-vdW", "RPBE"]}, {"face": "(111), ending 1", "outer_planes_as_cut_with_their_depths_in_Å": "Ti 0.0; Si 0.1; Ti 0.4; Ti 0.7", "cell_in_Å²": 44.2, "surface_energy_in_J/m²": {"rev-vdW-DF2": 2.48, "r²SCAN+rVV10": 2.55, "optB88-vdW": 2.37, "RPBE": 2.03}, "rev-vdW-DF2_at_the_Si-poor_and_rich_limits": [2.4, 2.56], "work_function_in_eV": {"rev-vdW-DF2": 4.13, "r²SCAN+rVV10": 3.95, "optB88-vdW": 4.12, "RPBE": 3.75}, "largest_move_in_rev-vdW-DF2_in_Å": 0.27, "largest_moment_in_rev-vdW-DF2_in_μB": 0.35, "magnetic_in": ["rev-vdW-DF2", "r²SCAN+rVV10", "optB88-vdW", "RPBE"]}, {"face": "(101), ending 6", "outer_planes_as_cut_with_their_depths_in_Å": "Ti 0.0; TiSi 1.0; Si 1.4; Si 2.2", "cell_in_Å²": 29.8, "surface_energy_in_J/m²": {"rev-vdW-DF2": 2.51, "r²SCAN+rVV10": 2.59, "optB88-vdW": 2.38, "RPBE": 2.11}, "work_function_in_eV": {"rev-vdW-DF2": 3.38, "r²SCAN+rVV10": 3.18, "optB88-vdW": 3.38, "RPBE": 2.95}, "largest_move_in_rev-vdW-DF2_in_Å": 0.28, "largest_moment_in_rev-vdW-DF2_in_μB": 0.36, "magnetic_in": ["rev-vdW-DF2", "r²SCAN+rVV10", "optB88-vdW", "RPBE"]}, {"face": "(111), ending 4", "outer_planes_as_cut_with_their_depths_in_Å": "Ti 0.0; Si 0.3; Ti 0.4; Si 1.0", "cell_in_Å²": 44.2, "surface_energy_in_J/m²": {"rev-vdW-DF2": 2.52, "r²SCAN+rVV10": 2.63, "optB88-vdW": 2.39, "RPBE": 2.12}, "work_function_in_eV": {"rev-vdW-DF2": 3.95, "r²SCAN+rVV10": 3.83, "optB88-vdW": 3.96, "RPBE": 3.61}, "largest_move_in_rev-vdW-DF2_in_Å": 0.33, "largest_moment_in_rev-vdW-DF2_in_μB": 0.23, "magnetic_in": ["rev-vdW-DF2", "r²SCAN+rVV10", "optB88-vdW", "RPBE"]}, {"face": "(110), ending 3", "outer_planes_as_cut_with_their_depths_in_Å": "Ti 0.0; Ti 0.5; Si 0.9; Si 1.2", "cell_in_Å²": 37.3, "surface_energy_in_J/m²": {"rev-vdW-DF2": 2.56, "r²SCAN+rVV10": 2.61, "optB88-vdW": 2.43, "RPBE": 2.12}, "rev-vdW-DF2_at_the_Si-poor_and_rich_limits": [2.46, 2.65], "work_function_in_eV": {"rev-vdW-DF2": 3.67, "r²SCAN+rVV10": 3.53, "optB88-vdW": 3.68, "RPBE": 3.3}, "largest_move_in_rev-vdW-DF2_in_Å": 0.65, "largest_moment_in_rev-vdW-DF2_in_μB": 0.83, "magnetic_in": ["rev-vdW-DF2", "r²SCAN+rVV10", "optB88-vdW", "RPBE"]}, {"face": "(201), ending 5", "outer_planes_as_cut_with_their_depths_in_Å": "Si 0.0; TiSi 0.6; Ti 1.2; Ti 1.3", "cell_in_Å²": 43.3, "surface_energy_in_J/m²": {"rev-vdW-DF2": 2.56, "r²SCAN+rVV10": 2.7, "optB88-vdW": 2.42, "RPBE": 2.15}, "work_function_in_eV": {"rev-vdW-DF2": 4.54, "r²SCAN+rVV10": 4.49, "optB88-vdW": 4.55, "RPBE": 4.22}, "largest_move_in_rev-vdW-DF2_in_Å": 0.22, "magnetic_in": ["r²SCAN+rVV10"]}, {"face": "(101), ending 3", "outer_planes_as_cut_with_their_depths_in_Å": "Si 0.0; TiSi 0.4; Ti 1.4; Ti 1.8", "cell_in_Å²": 29.8, "surface_energy_in_J/m²": {"rev-vdW-DF2": 2.57, "r²SCAN+rVV10": 2.76, "optB88-vdW": 2.39, "RPBE": 2.19}, "work_function_in_eV": {"rev-vdW-DF2": 4.82, "r²SCAN+rVV10": 4.78, "optB88-vdW": 4.84, "RPBE": 4.55}, "largest_move_in_rev-vdW-DF2_in_Å": 0.23}, {"face": "(100), ending 2", "outer_planes_as_cut_with_their_depths_in_Å": "Ti 0.0; Si 0.9; Si 1.4; Ti 2.3", "cell_in_Å²": 18.1, "surface_energy_in_J/m²": {"rev-vdW-DF2": 2.58, "r²SCAN+rVV10": 2.71, "optB88-vdW": 2.45, "RPBE": 2.19}, "work_function_in_eV": {"rev-vdW-DF2": 3.29, "r²SCAN+rVV10": 3.0, "optB88-vdW": 3.29, "RPBE": 2.83}, "largest_move_in_rev-vdW-DF2_in_Å": 0.33}, {"face": "(001), ending 1", "outer_planes_as_cut_with_their_depths_in_Å": "Si 0.0; Ti 0.1; Ti 1.4; Si 1.5", "cell_in_Å²": 23.7, "surface_energy_in_J/m²": {"rev-vdW-DF2": 2.63, "r²SCAN+rVV10": 2.7, "optB88-vdW": 2.5, "RPBE": 2.17}, "work_function_in_eV": {"rev-vdW-DF2": 4.26, "r²SCAN+rVV10": 4.14, "optB88-vdW": 4.27, "RPBE": 3.94}, "largest_move_in_rev-vdW-DF2_in_Å": 0.15, "largest_moment_in_rev-vdW-DF2_in_μB": 0.63, "magnetic_in": ["rev-vdW-DF2", "r²SCAN+rVV10", "optB88-vdW", "RPBE"]}, {"face": "(201), ending 3", "outer_planes_as_cut_with_their_depths_in_Å": "TiSi 0.0; Si 0.6; Si 0.9; TiSi 1.5", "cell_in_Å²": 43.3, "surface_energy_in_J/m²": {"rev-vdW-DF2": 2.71, "r²SCAN+rVV10": 2.92, "optB88-vdW": 2.54, "RPBE": 2.36}, "rev-vdW-DF2_at_the_Si-poor_and_rich_limits": [2.79, 2.63], "work_function_in_eV": {"rev-vdW-DF2": 4.21, "r²SCAN+rVV10": 4.11, "optB88-vdW": 4.23, "RPBE": 3.89}, "largest_move_in_rev-vdW-DF2_in_Å": 0.32, "magnetic_in": ["r²SCAN+rVV10"]}, {"face": "(210), ending 2", "outer_planes_as_cut_with_their_depths_in_Å": "Ti2 0.0; Si2 0.1; Si2 1.8; Ti2 1.9", "cell_in_Å²": 48.7, "surface_energy_in_J/m²": {"rev-vdW-DF2": 2.73, "r²SCAN+rVV10": 2.82, "optB88-vdW": 2.58, "RPBE": 2.28}, "work_function_in_eV": {"rev-vdW-DF2": 4.07, "r²SCAN+rVV10": 3.92, "optB88-vdW": 4.08, "RPBE": 3.73}, "largest_move_in_rev-vdW-DF2_in_Å": 0.31, "largest_moment_in_rev-vdW-DF2_in_μB": 0.43, "magnetic_in": ["rev-vdW-DF2", "r²SCAN+rVV10", "optB88-vdW", "RPBE"]}, {"face": "(100), ending 4", "outer_planes_as_cut_with_their_depths_in_Å": "Si 0.0; Ti 0.9; Ti 1.8; Si 2.7", "cell_in_Å²": 18.1, "surface_energy_in_J/m²": {"rev-vdW-DF2": 2.79, "r²SCAN+rVV10": 3.0, "optB88-vdW": 2.62, "RPBE": 2.4}, "work_function_in_eV": {"rev-vdW-DF2": 4.89, "r²SCAN+rVV10": 4.89, "optB88-vdW": 4.92, "RPBE": 4.63}, "largest_move_in_rev-vdW-DF2_in_Å": 0.06}, {"face": "(201), ending 2", "outer_planes_as_cut_with_their_depths_in_Å": "Ti 0.0; Ti 0.1; TiSi 0.7; Si 1.3", "cell_in_Å²": 43.3, "surface_energy_in_J/m²": {"rev-vdW-DF2": 2.83, "r²SCAN+rVV10": 2.93, "optB88-vdW": 2.7, "RPBE": 2.39}, "rev-vdW-DF2_at_the_Si-poor_and_rich_limits": [2.75, 2.91], "work_function_in_eV": {"rev-vdW-DF2": 3.67, "r²SCAN+rVV10": 3.46, "optB88-vdW": 3.67, "RPBE": 3.25}, "largest_move_in_rev-vdW-DF2_in_Å": 0.35, "largest_moment_in_rev-vdW-DF2_in_μB": 0.53, "magnetic_in": ["rev-vdW-DF2", "r²SCAN+rVV10", "optB88-vdW", "RPBE"]}, {"face": "(111), ending 3", "outer_planes_as_cut_with_their_depths_in_Å": "Ti 0.0; Ti 0.3; Si 0.5; Ti 0.7", "cell_in_Å²": 44.2, "surface_energy_in_J/m²": {"rev-vdW-DF2": 2.86, "r²SCAN+rVV10": 2.98, "optB88-vdW": 2.73, "RPBE": 2.43}, "rev-vdW-DF2_at_the_Si-poor_and_rich_limits": [2.78, 2.94], "work_function_in_eV": {"rev-vdW-DF2": 3.65, "r²SCAN+rVV10": 3.58, "optB88-vdW": 3.65, "RPBE": 3.25}, "largest_move_in_rev-vdW-DF2_in_Å": 0.32, "magnetic_in": ["r²SCAN+rVV10"]}, {"face": "(201), ending 1", "outer_planes_as_cut_with_their_depths_in_Å": "TiSi 0.0; Ti 0.6; Ti 0.7; TiSi 1.3", "cell_in_Å²": 43.3, "surface_energy_in_J/m²": {"rev-vdW-DF2": 2.92, "r²SCAN+rVV10": 3.01, "optB88-vdW": 2.82, "RPBE": 2.47}, "rev-vdW-DF2_at_the_Si-poor_and_rich_limits": [2.84, 3.0], "work_function_in_eV": {"rev-vdW-DF2": 4.18, "r²SCAN+rVV10": 4.06, "optB88-vdW": 4.19, "RPBE": 3.85}, "largest_move_in_rev-vdW-DF2_in_Å": 0.43, "largest_moment_in_rev-vdW-DF2_in_μB": 0.36, "magnetic_in": ["rev-vdW-DF2", "r²SCAN+rVV10", "optB88-vdW", "RPBE"]}, {"face": "(101), ending 4", "outer_planes_as_cut_with_their_depths_in_Å": "TiSi 0.0; Ti 1.0; Ti 1.4; TiSi 2.4", "cell_in_Å²": 29.8, "surface_energy_in_J/m²": {"rev-vdW-DF2": 2.99, "r²SCAN+rVV10": 3.07, "optB88-vdW": 2.87, "RPBE": 2.52}, "rev-vdW-DF2_at_the_Si-poor_and_rich_limits": [2.87, 3.11], "work_function_in_eV": {"rev-vdW-DF2": 4.42, "r²SCAN+rVV10": 4.19, "optB88-vdW": 4.42, "RPBE": 4.05}, "largest_move_in_rev-vdW-DF2_in_Å": 0.18, "largest_moment_in_rev-vdW-DF2_in_μB": 0.47, "magnetic_in": ["rev-vdW-DF2", "r²SCAN+rVV10", "optB88-vdW", "RPBE"]}, {"face": "(101), ending 5", "outer_planes_as_cut_with_their_depths_in_Å": "Ti 0.0; Ti 0.4; TiSi 1.4; Si 1.8", "cell_in_Å²": 29.8, "surface_energy_in_J/m²": {"rev-vdW-DF2": 3.07, "r²SCAN+rVV10": 3.16, "optB88-vdW": 2.98, "RPBE": 2.63}, "rev-vdW-DF2_at_the_Si-poor_and_rich_limits": [2.95, 3.19], "work_function_in_eV": {"rev-vdW-DF2": 3.85, "r²SCAN+rVV10": 3.62, "optB88-vdW": 3.85, "RPBE": 3.45}, "largest_move_in_rev-vdW-DF2_in_Å": 0.29, "largest_moment_in_rev-vdW-DF2_in_μB": 0.68, "magnetic_in": ["rev-vdW-DF2", "r²SCAN+rVV10", "optB88-vdW", "RPBE"]}, {"face": "(210), ending 1", "outer_planes_as_cut_with_their_depths_in_Å": "Ti2 0.0; Ti2 0.5; Si2 0.6; Si2 2.3", "cell_in_Å²": 48.7, "surface_energy_in_J/m²": {"rev-vdW-DF2": 3.18, "r²SCAN+rVV10": 3.28, "optB88-vdW": 3.06, "RPBE": 2.72}, "rev-vdW-DF2_at_the_Si-poor_and_rich_limits": [3.04, 3.33], "work_function_in_eV": {"rev-vdW-DF2": 3.73, "r²SCAN+rVV10": 3.52, "optB88-vdW": 3.73, "RPBE": 3.33}, "largest_move_in_rev-vdW-DF2_in_Å": 0.29, "magnetic_in": ["r²SCAN+rVV10"]}, {"face": "(011), ending 1", "outer_planes_as_cut_with_their_depths_in_Å": "Ti2 0.0; Ti2 0.7; Si2 1.5; Si2 2.1", "cell_in_Å²": 40.3, "surface_energy_in_J/m²": {"rev-vdW-DF2": 3.27, "r²SCAN+rVV10": 3.32, "optB88-vdW": 3.18, "RPBE": 2.84}, "rev-vdW-DF2_at_the_Si-poor_and_rich_limits": [3.1, 3.45], "work_function_in_eV": {"rev-vdW-DF2": 3.94, "r²SCAN+rVV10": 3.59, "optB88-vdW": 3.94, "RPBE": 3.56}, "largest_move_in_rev-vdW-DF2_in_Å": 0.17, "magnetic_in": ["r²SCAN+rVV10"]}, {"face": "(100), ending 1", "outer_planes_as_cut_with_their_depths_in_Å": "Ti 0.0; Ti 1.0; Si 1.8; Si 2.4", "cell_in_Å²": 18.1, "surface_energy_in_J/m²": {"rev-vdW-DF2": 3.57, "r²SCAN+rVV10": 3.68, "optB88-vdW": 3.5, "RPBE": 3.1}, "rev-vdW-DF2_at_the_Si-poor_and_rich_limits": [3.38, 3.77], "work_function_in_eV": {"rev-vdW-DF2": 3.88, "r²SCAN+rVV10": 3.76, "optB88-vdW": 3.88, "RPBE": 3.55}, "largest_move_in_rev-vdW-DF2_in_Å": 0.23, "largest_moment_in_rev-vdW-DF2_in_μB": 0.31, "magnetic_in": ["rev-vdW-DF2", "r²SCAN+rVV10", "optB88-vdW", "RPBE"]}], "lowest": {"rev-vdW-DF2": "(210), ending 4", "r²SCAN+rVV10": "(210), ending 4", "optB88-vdW": "(210), ending 4", "RPBE": "(210), ending 4"}, "lowest_slab_in_rev-vdW-DF2": {"cell": {"a_Å": 4.994, "b_Å": 9.761, "c_Å": 26.0, "alpha": 90.0, "beta": 90.0, "gamma": 90.0}, "fractional_positions": "Si 0.8473 0.1271 0.2260; Si 0.6525 0.6271 0.2260; Ti 0.6221 0.8836 0.2422; Ti 0.8777 0.3836 0.2422; Ti 0.3685 0.1805 0.2583; Ti 0.1314 0.6805 0.2583; Si 0.1346 0.9444 0.2515; Si 0.3653 0.4444 0.2515; Si 0.8660 0.8496 0.3246; Si 0.6338 0.3496 0.3246; Ti 0.6297 0.6131 0.3286; Ti 0.8704 0.1132 0.3286; Ti 0.3759 0.9083 0.3473; Ti 0.1240 0.4082 0.3473; Si 0.1499 0.6702 0.3548; Si 0.3502 0.1702 0.3548; Si 0.8516 0.5729 0.4171; Si 0.6484 0.0729 0.4171; Ti 0.6288 0.3361 0.4233; Ti 0.8712 0.8361 0.4233; Ti 0.3714 0.6328 0.4418; Ti 0.1286 0.1328 0.4418; Si 0.1468 0.3959 0.4473; Si 0.3532 0.8959 0.4473; Si 0.8532 0.2975 0.5107; Si 0.6468 0.7975 0.5107; Ti 0.6286 0.0605 0.5162; Ti 0.8714 0.5605 0.5162; Ti 0.3712 0.3573 0.5347; Ti 0.1289 0.8573 0.5347; Si 0.1484 0.1204 0.5409; Si 0.3516 0.6204 0.5409; Si 0.8502 0.0231 0.6032; Si 0.6499 0.5232 0.6032; Ti 0.6240 0.7851 0.6107; Ti 0.8758 0.2851 0.6107; Ti 0.3704 0.0802 0.6293; Ti 0.1296 0.5802 0.6293; Si 0.1338 0.8437 0.6334; Si 0.3660 0.3437 0.6333; Si 0.8653 0.7490 0.7065; Si 0.6346 0.2490 0.7065; Ti 0.6313 0.5128 0.6997; Ti 0.8685 0.0128 0.6997; Ti 0.3777 0.8097 0.7158; Ti 0.1221 0.3097 0.7158; Si 0.1525 0.5663 0.7320; Si 0.3473 0.0663 0.7320"}, "run_times": ["rev-vdW-DF2 relaxation of a slab, 43 runs (16 to 48 atoms): 32 to 313 s each on 16 vCPUs (AMD EPYC, Intel Xeon).", "rev-vdW-DF2 single point, with a search for lower electronic states, 43 runs (16 to 48 atoms): 47 to 951 s each on 16 vCPUs (AMD EPYC, Intel Xeon).", "r²SCAN+rVV10 single point, with a search for lower electronic states, 38 runs (16 to 48 atoms): 129 to 2,483 s each on 16 vCPUs (AMD EPYC, Intel Xeon).", "optB88-vdW single point, with a search for lower electronic states, 38 runs (16 to 48 atoms): 13 to 484 s each on 16 vCPUs (AMD EPYC, Intel Xeon).", "RPBE single point, with a search for lower electronic states, 38 runs (16 to 48 atoms): 9 to 460 s each on 16 vCPUs (AMD EPYC, Intel Xeon)."]}